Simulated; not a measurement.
{"material": "Pm-3m ScRh₃(110) on I-42d ZnGeAs₂(110)", "family": "metals on semiconductors and insulators", "design": {"substrate": "ZnGeAs2", "film": "ScRh3", "fit": 1}, "method": "One abrupt interface between two stoichiometric slabs in vacuum, at 0 K, with the film strained to the substrate. Indices are on the axes of each space group's standard setting. Each crystal was relaxed beforehand in r²SCAN+rVV10 in VASP. The learned potential PET-MAD ranked its faces and endings, and with D3 chose the arrangement, and but for magnetic metals and some other magnets set the film's thinning and inner displacements and each slab's far face, which DFT holds as they are. r²SCAN+rVV10 in our DFT code (PAW, 480 eV, dipole correction) relaxed up to 6 Å on each side of the interface, and the same atoms of each slab alone, for up to three pairs of endings. The values are those of the pair with the highest work of separation less the cost of its two cuts, which is the potential's less what the bare slabs gain in DFT. Band edges are those of the unstrained bulk crystals in HSE06, plus any spin–orbit shift from r²SCAN in VASP, lined up by the atoms' potentials in each slab's middle, and followed to the interface along any field there.", "check_against_measurements": {"summary": "The barriers were compared with published measurements on 249 pairs, whatever face was measured and with a pair's two barriers related by its measured gap, and were 0.45 eV off for electrons and 0.53 for holes (root mean square), with the largest misses on wide gaps. Their differences between two substrates under one metal beat predicting none, though for electrons only narrowly without the gaps of over 5 eV, but those between two metals on one substrate didn't: they were 0.44 eV off against 0.38, though 70% of those measured at 0.2 eV or more had the right sign. The works were compared with those of 62 pairs, mostly from liquid drops on ceramics or glass and then raised by 28% (the median by which the solid metals' calculated surface energies exceed their liquids' measured surface tensions), and were 0.76 J/m² too high on average, most of all on nitrides, SiC and diamond, and their differences were worse than predicting none (1.04 against 0.54 J/m²). The dipole is unchecked. Where two metals' barriers were calculated to differ by 0.65 eV or more, the measured difference was typically a third of that, so a ranking of metals is the calculation's, and may not hold in real contacts. The 25 electron barriers that were calculated at 0.6 eV or less, with 1.5 eV or more for holes, were 0.5 eV too low on average. About a fifth of the library was added after this comparison: most of its magnets, ordered alloys and semimetals, every crystal of over 24 atoms, and those with Pr, Nd or a noble gas. Eleven electron barriers with those metals, seven of them Cr's, were then 0.77 eV off, or 0.43 without Cr on BN, which was 2.2 eV too low. Three more were stopped unfinished.", "properties": {"electron barrier": {"bar": "missed, with an error in a change of substrate of 0.63 eV, against a bar of 0.40 and 1.31 for predicting no change", "least_change_taken_as_resolved": "0.65 eV"}, "hole barrier": {"bar": "missed, with an error in a change of substrate of 0.80 eV, against a bar of 0.40 and 1.71 for predicting no change", "least_change_taken_as_resolved": "0.8 eV"}}, "failed": {"a barrier's change between two metals on one substrate": "an error of 0.44 eV, against a bar of 0.40 and 0.38 for predicting no change", "work of separation": "an error in a change of 1.04 J/m², against a bar of 0.45 and 0.54 for predicting no change"}}, "known_limit": "Against measurements of liquid metals on crystals with a gap, this method's works of separation did worse than predicting no change. They are those of ideal, clean faces, and can be many times the measured ones, above all on diamond, SiC and nitrides. Our DFT code often warns that a k-mesh, which is shifted off Γ, lacks the crystal's symmetry. For 107 bulk crystals with that warning, the HSE06 gaps were within 0.1 eV of VASP's. Its effect on the slabs is untested.", "warnings": ["Nothing tests how far the two crystals would react in time, or whether this interface could be grown. Other faces, endings or oxygen contents can give very different values."], "caution": "Some of these results are doubtful; see the notes after them.", "substrate": {"formula": "ZnGeAs2", "space_group": "I-42d", "lattice_lengths_A": [5.655, 5.655, 11.166], "face": "(110)", "cells_in_the_ending": 1, "outer_planes_before_relaxing": "ZnGeAs₂, ZnGeAs₂ at 2.0 Å", "on_the_relaxed_bare_face": "each element's outermost atom lies at a depth of 0.0 Å for As, 0.8 Å for Zn and 0.8 Å for Ge", "hse06_gap_eV": 1.02, "r2scan_rvv10_gap_without_spin_orbit_coupling_eV": 0.65, "spin_orbit_coupling_included": true, "bare_ionisation_energy_eV": 5.14, "bare_electron_affinity_eV": 4.12}, "film": {"formula": "ScRh3", "space_group": "Pm-3m", "lattice_lengths_A": [3.891, 3.891, 3.891], "face": "(110)", "cells_in_the_ending": 1, "outer_planes_before_relaxing": "Rh₂, ScRh at 1.4 Å, Rh₂ at 2.8 Å", "on_the_relaxed_bare_face": "each element's outermost atom lies at a depth of 0.0 Å for Rh and 1.2 Å for Sc", "note": "The lattice lengths are the unstrained crystal's, and the bare levels the strained film's.", "bare_work_function_eV": 4.45}, "fit": "2 cells of ScRh₃(110) on 1 of ZnGeAs₂(110), with [1-1-1] along [1-11], in 44.6 Å² and 88 atoms; the film is strained by +2.8% and +1.5% in the plane and −1.3% along its normal", "values": {"electron_barrier_eV": 0.73, "hole_barrier_eV": 0.29, "work_of_separation_J_per_m2": 3.34, "shortest_distance_across_A": 2.32, "interface_dipole_eV": -0.4}, "standard_errors": {}, "definitions": {"electron_barrier_eV": "The substrate's conduction edge less the Fermi level.", "hole_barrier_eV": "The Fermi level less the substrate's valence edge.", "work_of_separation_J_per_m2": "The energy to part the interface into two relaxed slabs, with the film still strained.", "shortest_distance_across_A": "The shortest distance between an atom of the substrate and one of the film.", "interface_dipole_eV": "How far joining raises the film's levels against the substrate's, from where a common vacuum level puts them."}, "search": ["the learned potential PET-MAD, with D3's dispersion, relaxed 32 placings of 2 pairs of endings, and has a work of separation of 3.44 J/m² for this one", "ZnGeAs₂ ends, before relaxing and in one cell of its face, in ZnGeAs₂, ZnGeAs₂ at 2.0 Å", "ScRh₃ ends, before relaxing and in one cell of its face, in Rh₂, ScRh at 1.4 Å, Rh₂ at 2.8 Å"], "other_endings": ["in the same DFT with ScRh₃ ending in ScRh, Rh₂ at 1.4 Å, ScRh at 2.8 Å, which ranks 0.36 J/m² behind: electron barrier 0.53 eV, hole barrier 0.49 eV, dipole −0.83 eV and work of separation 2.99 J/m², with a bare work function of 3.82 eV for ScRh₃ and Rh–As nearest across (its joined cell's furthest atom, of Zn, moved 1.14 Å)"], "bonding": "shortest distance across 2.32 Å (Rh–As, the film's atom first); contacts within 1.17 times their covalent radii and 0.7 Å of both atoms' shortest: Rh–As 9.0 per nm² at 2.32–2.36 Å, Rh–Ge 11.2 per nm² at 2.47–2.68 Å, Rh–Zn 11.2 per nm² at 2.50–2.77 Å", "structure": {"cell_A": [[6.867, 0.0, 0.0], [-2.21, 6.502, 0.0], [0.0, 0.0, 50.4]], "symbols": "As Zn Ge As As Zn Ge As As Zn Ge As As Zn Ge As As Zn Ge As As Zn Ge As As Zn Ge As As Zn Ge As As Zn Ge As As Zn Ge As As Zn Ge As As Zn Ge As Sc Rh Rh Rh Sc Rh Rh Rh Sc Rh Rh Rh Sc Rh Rh Rh Sc Rh Rh Rh Sc Rh Rh Rh Sc Rh Rh Rh Sc Rh Rh Rh Sc Rh Rh Rh Sc Rh Rh Rh", "substrate_atoms": 48, "positions_from_the_learned_potential_A": [[1.35, 3.98, 7.2], [-0.75, 3.07, 7.97], [1.51, 6.15, 7.99], [5.85, 0.65, 7.43], [2.32, 0.85, 9.54], [2.26, 3.31, 9.42], [-2.17, 6.49, 9.53], [4.6, 4.05, 9.57], [5.75, 0.8, 11.55], [1.24, 6.5, 11.56], [5.75, 3.24, 11.56], [1.19, 4.05, 11.53], [4.63, 4.06, 13.55], [0.0, -0.0, 13.55], [2.33, 3.25, 13.55], [2.3, 0.81, 13.55], [1.2, 4.07, 15.55], [-1.11, 3.25, 15.55], [3.43, -0.0, 15.55], [5.73, 0.81, 15.55], [2.3, 0.81, 17.55], [2.33, 3.25, 17.55], [0.0, -0.0, 17.55], [4.63, 4.07, 17.55], [5.73, 0.81, 19.54], [1.22, 6.5, 19.55], [-1.11, 3.25, 19.55], [1.19, 4.06, 19.55], [4.63, 4.06, 21.54], [0.0, -0.0, 21.55], [2.33, 3.25, 21.55], [2.3, 0.81, 21.55], [1.2, 4.07, 23.54], [-1.11, 3.25, 23.55], [3.43, 0.0, 23.55], [5.73, 0.81, 23.55], [2.28, 0.82, 25.52], [2.39, 3.24, 25.52], [6.84, 0.03, 25.59], [4.65, 4.1, 25.52], [5.66, 0.87, 27.61], [1.23, 6.34, 27.39], [-0.97, 3.3, 27.43], [1.35, 3.93, 27.59], [5.28, 4.47, 29.51], [6.09, 0.53, 30.02], [1.57, 3.71, 30.12], [2.14, 0.08, 29.47], [-0.82, 5.45, 43.2], [1.45, 3.82, 43.16], [-0.84, 3.0, 41.98], [3.74, 4.64, 41.99], [5.98, 0.57, 40.58], [-0.82, 5.45, 40.64], [3.75, 4.63, 39.28], [-0.85, 3.01, 39.27], [-0.82, 5.45, 37.92], [5.99, 0.57, 37.92], [-0.85, 3.01, 36.56], [3.75, 4.63, 36.56], [5.99, 0.57, 35.22], [-0.82, 5.44, 35.19], [3.76, 4.62, 33.86], [-0.87, 3.0, 33.86], [-0.83, 5.44, 32.46], [5.99, 0.56, 32.5], [-0.71, 3.01, 31.14], [3.63, 4.61, 31.13], [3.72, 2.2, 43.2], [5.99, 0.57, 43.16], [1.49, 6.25, 41.98], [1.41, 1.39, 41.99], [1.45, 3.82, 40.58], [3.72, 2.19, 40.64], [1.42, 1.38, 39.28], [1.48, 6.26, 39.27], [3.72, 2.19, 37.92], [1.45, 3.82, 37.92], [1.48, 6.26, 36.56], [1.42, 1.38, 36.56], [1.45, 3.83, 35.25], [3.71, 2.2, 35.19], [1.44, 1.37, 33.87], [1.47, 6.29, 33.86], [3.75, 2.18, 32.44], [1.44, 3.83, 32.61], [1.53, 6.13, 31.15], [1.4, 1.47, 31.17]], "relaxed_positions_A": [[1.35, 3.98, 7.2], [-0.75, 3.07, 7.97], [1.51, 6.15, 7.99], [5.85, 0.65, 7.43], [2.32, 0.85, 9.54], [2.26, 3.31, 9.42], [-2.17, 6.49, 9.53], [4.6, 4.05, 9.57], [5.75, 0.8, 11.55], [1.24, 6.5, 11.56], [5.75, 3.24, 11.56], [1.19, 4.05, 11.53], [4.63, 4.06, 13.55], [0.0, 0.0, 13.55], [2.33, 3.25, 13.55], [2.3, 0.81, 13.55], [1.2, 4.07, 15.55], [-1.11, 3.25, 15.55], [3.43, 0.0, 15.55], [5.73, 0.81, 15.55], [2.3, 0.81, 17.55], [2.33, 3.25, 17.55], [0.0, 0.0, 17.55], [4.63, 4.07, 17.55], [5.73, 0.81, 19.54], [1.22, 6.5, 19.55], [-1.11, 3.25, 19.55], [1.19, 4.06, 19.55], [4.63, 4.06, 21.54], [0.0, 0.0, 21.55], [2.33, 3.25, 21.55], [2.3, 0.81, 21.55], [1.2, 4.07, 23.54], [-1.11, 3.25, 23.55], [3.43, 0.0, 23.55], [5.73, 0.81, 23.55], [2.28, 0.82, 25.52], [2.39, 3.24, 25.5], [6.83, 0.04, 25.59], [4.64, 4.11, 25.51], [5.64, 0.89, 27.61], [1.22, 6.34, 27.39], [-0.99, 3.32, 27.43], [1.34, 3.93, 27.58], [5.29, 4.47, 29.53], [6.06, 0.55, 30.03], [1.63, 3.67, 30.09], [2.14, 0.07, 29.51], [-0.8, 5.43, 43.23], [1.47, 3.8, 43.19], [-0.82, 2.99, 42.01], [3.75, 4.63, 42.01], [6.0, 0.56, 40.6], [-0.8, 5.43, 40.67], [3.77, 4.62, 39.3], [-0.83, 3.0, 39.3], [-0.8, 5.43, 37.94], [6.01, 0.56, 37.94], [-0.83, 2.99, 36.59], [3.77, 4.62, 36.59], [6.01, 0.55, 35.23], [-0.81, 5.43, 35.24], [3.79, 4.6, 33.89], [-0.86, 3.01, 33.91], [-0.83, 5.44, 32.53], [6.0, 0.57, 32.53], [-0.69, 3.03, 31.17], [3.64, 4.62, 31.16], [3.74, 2.18, 43.23], [6.01, 0.55, 43.19], [1.51, 6.24, 42.01], [1.42, 1.38, 42.01], [1.46, 3.81, 40.6], [3.73, 2.18, 40.67], [1.44, 1.37, 39.3], [1.49, 6.25, 39.3], [3.74, 2.18, 37.94], [1.47, 3.81, 37.94], [1.5, 6.25, 36.59], [1.44, 1.37, 36.59], [1.47, 3.81, 35.25], [3.74, 2.18, 35.22], [1.47, 1.35, 33.91], [1.47, 6.27, 33.9], [3.77, 2.16, 32.46], [1.45, 3.82, 32.62], [1.51, 6.11, 31.18], [1.39, 1.46, 31.21]], "largest_force_eV_per_A": 0.023}, "notes_on_the_results": {"warnings": ["The crystals have begun to react or mix, and the values include that. These atoms have lost at least half of their shortest bonds to their own crystal, and are bonded to the other: 1 Ge of ZnGeAs₂ (from As to Rh)."]}, "run_times": ["structure search with the learned potential PET-MAD and D3 (88 atoms): 278 s on 16 vCPUs (AMD EPYC).", "r²SCAN+rVV10 potentials and edges of a bulk crystal in our DFT code (8 atoms): 7 s on 16 vCPUs (Intel Xeon).", "HSE06 band edges of a bulk crystal in our DFT code (8 atoms): 28 s on 16 vCPUs (Intel Xeon).", "r²SCAN+rVV10 relaxation of a slab in our DFT code, 5 runs (40 to 88 atoms): 89 to 470 s each on 16 vCPUs (Intel Xeon).", "r²SCAN+rVV10 single point of a slab in our DFT code, 5 runs (40 to 88 atoms): 66 to 530 s each on 16 vCPUs (Intel Xeon)."]}